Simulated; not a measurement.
{"reaction": "Ru(PhEt)(chd) + CH3 → Ru(cyclo[CH2CHCHCHCHCH])(PhEt) + CH4", "what": "Abstraction in the gas: CH3 takes H from C.", "abbreviations": {"PhEt": "ethylbenzene, C8H10", "chd": "1,3-cyclohexadiene, C6H8"}, "about": "One reaction of two uncharged molecules in the gas. The first is a precursor for atomic layer or chemical vapour deposition, a fragment of one or the product of its earlier exchanges, and the other a co-reactant, etchant, by-product or radical that it may meet. Such reactions run where doses overlap, and are only analogues of those on a surface. The reaction was listed by rule, so the same pair may react faster in another way, and its molecules may never have been made. Each is taken as a monomer, though some, such as BH3 and many of Al's, dimerise. Formulas show which atoms are joined, and no multiple bonds.", "method": {"program": "PySCF 2.15.1, in Gaussian basis sets with density fitting. Elements beyond Kr have scalar-relativistic core potentials, and lighter ones no relativity.", "search": "The learned potential OrbMol-v2 searched each molecule's shapes, conformers and spins. It sought the path from random guesses with the bonds half made, and by drawing the free molecules together, and followed each saddle down on both sides. Isomers of one complex are taken to interconvert freely.", "structures": "The lowest few forms of each molecule and the lowest path's saddles were relaxed in ωB97X-D3(BJ), in def2-TZVP with def2-SVP on C and H. So were that path's intermediates, and the reactants' complex and the deepest one where the potential binds them by over 34 kJ/mol, in one whole spin. That functional also gave the harmonic vibrations (by finite differences), the dipoles, the Mayer bond orders and the Hirshfeld charges, whose free atoms are spherical, spin-restricted Hartree–Fock ones.", "energies": "Single points on those structures in def2-TZVPD, with no counterpoise correction. ωB97M-V is the main method, and each molecule has the spin that is lowest in it. Open shells are unrestricted, and so is a singlet saddle, pair's complex or molecule with a partly filled d shell, where ωB97X-D3(BJ) finds that lower. Those states were tested for stability only in that functional, from which the others start. The d⁰ molecules of Cr, Ru and Os were tested too, unless a doubt says otherwise, but are taken as open shells only where all four functionals prefer that by 8 kJ/mol or more, since exact exchange favours it. Other singlet molecules are restricted and untested. r²SCAN has no exact exchange, and usually puts barriers too low. Spin–orbit coupling is left out, but for the levels of free O, OH and halogen atoms, which are from separate first-order PBE0 runs in our DFT code.", "thermal_terms": "Ideal gases at 1 bar, of rigid rotors with unscaled harmonic vibrations, each in one conformer. The entropy of modes under about 100 cm⁻¹ is damped by Grimme's formula. All the methods share these terms.", "rates": "Transition-state theory from the free reactants over each saddle, with Eckart's tunnelling. That is in series with their meeting, as hard spheres 5 Å across, and with the products' parting, by detailed balance with such a meeting (or for a single product, with its falling apart at kT/h). They're forward rates, in the limit of high pressure, with any complex in a steady state. An error of 10 kJ/mol changes one eightfold at 300 °C. The shared entropies' error can be tenfold too, and isn't in the spread."}, "known_errors": ["Against measurements on small molecules, ωB97M-V missed three of our five marks. Its reaction enthalpies are off by 7 kJ/mol on average (8%) in 27 cases with no transition metal, which passed, and by 20 (24%) in 14 with one, which missed. Its 16 rates of abstraction are off threefold on average, which passed. Its 12 other rates are off twentyfold, and their changes between like cases by 106%, which missed. The worst are its only two of transition metals: Ti(NMe2)4 with NH3 is ten million times too slow, for no known reason, and Fe(CO)4 with H2, which changes spin, 20,000 times too fast. Its 20 activation energies are off by 7 kJ/mol (42%), which missed. In that order CCSD(T), which lacks that Ti case, is off by 6%, 16%, elevenfold, eightfold and 21%. Four more cases have no calculated rate. Nearly all the rates are of silanes and germanes, and none is of Mo, W, Ru, Rh or Ir, nor of an exchange between centres, a silylation, an addition to an oxo or a transfer of O.", "In 47 random cases with a rate, most of them small, a separate search from other random starts gave one over ten times higher in 1 (2%), by 300,000 times, and over ten times lower in 2.", "DFT refines only the potential's lowest saddle for a stage, unless that fails. "], "molecules": {"Ru(PhEt)(chd)": {"spin": "singlet", "reacting_bonds": ["C–H 1.11 Å, order 0.94"], "charges_e": ["Ru +0.32", "C -0.08"], "dipole_D": 2.2, "symmetry_number": 1}, "CH3": {"spin": "doublet", "dipole_D": 0.0, "symmetry_number": 6}, "Ru(cyclo[CH2CHCHCHCHCH])(PhEt)": {"spin": "doublet", "charges_e": ["Ru +0.29"], "dipole_D": 1.74, "symmetry_number": 1}, "CH4": {"spin": "singlet", "reacting_bonds": ["C–H 1.10 Å, order 1.00"], "dipole_D": 0.0, "symmetry_number": 12}}, "reaction_enthalpy_at_298_K_kJ_mol": {"ωB97M-V": -84.0, "PW6B95-D3(BJ)": -91.6, "PBE0-D3(BJ)": -78.0, "r²SCAN-D4": -75.5, "range": "16.1 kJ/mol, 20% of their mean size", "signs": "agree"}, "of_which_zero_point_kJ_mol": 2.9, "reaction_entropy_at_298_K_J_mol_K": 3.6, "ωB97M-V_reaction_free_energy_at_1_bar_kJ_mol": {"100 °C": -85.2, "200 °C": -85.4, "300 °C": -85.4, "400 °C": -85.4}, "paths": [{"whole_spin": "doublet", "tries": 224, "path": "The lowest found. A lower one may exist.", "stages": [{"saddle_between": "the reactants' complex and the products' complex, by descents on the potential, whose saddle is like this one", "imaginary_mode_cm-1": "1553i", "enthalpy_over_the_free_reactants_at_298_K_kJ_mol": {"ωB97M-V": 31.9, "PW6B95-D3(BJ)": 19.2, "PBE0-D3(BJ)": 18.0, "r²SCAN-D4": 18.1, "range": "13.9 kJ/mol, 64% of their mean size", "signs": "agree"}, "of_which_zero_point_kJ_mol": -2.1, "entropy_at_298_K_J_mol_K": -150.3, "parting": ["C–H 1.27 Å, order 0.56"], "forming": ["C–H 1.43 Å, order 0.48"], "charge_on_the_first_reactants_atoms_e": 0.05, "spin_on_them": 0.46, "structure_Å": "Ru 0.00 0.00 0.00; C -1.58 -3.30 -1.43; H -2.25 -2.96 -2.23; H -1.93 -2.86 -0.48; H -1.68 -4.39 -1.36; C -0.13 -2.91 -1.70; H 0.52 -3.40 -0.95; H 0.19 -3.31 -2.68; C 0.17 -1.43 -1.67; C 1.47 -0.99 -1.31; H 2.22 -1.73 -1.03; C 1.78 0.40 -1.22; H 2.77 0.72 -0.90; C 0.80 1.36 -1.57; H 1.01 2.43 -1.49; C -0.51 0.93 -1.92; H -1.29 1.67 -2.10; C -0.83 -0.46 -1.98; H -1.84 -0.76 -2.23; C 0.45 -0.34 2.03; H 1.47 -0.55 2.37; C -0.04 0.98 1.87; H 0.58 1.86 2.07; C -1.36 1.06 1.28; H -1.68 2.06 0.97; C -2.46 0.14 1.74; H -3.11 0.57 2.52; H -3.25 0.04 0.75; C -1.93 -1.25 2.04; H -2.01 -1.48 3.12; H -2.54 -2.01 1.53; C -0.48 -1.35 1.58; H -0.08 -2.37 1.52; C -4.10 -0.11 -0.39; H -5.13 0.03 -0.03; H -3.89 -1.13 -0.75; H -3.76 0.68 -1.08"}], "lowest_complexes_found": [{"what": "the reactants' complex", "enthalpy_over_the_free_reactants_at_298_K_kJ_mol": {"ωB97M-V": -5.0, "PW6B95-D3(BJ)": -5.4, "PBE0-D3(BJ)": -5.1, "r²SCAN-D4": -3.3, "range": "2.1 kJ/mol, of values near zero", "signs": "agree"}, "entropy_at_298_K_J_mol_K": -97.5, "parting": ["C–H 1.10 Å, order 0.94"], "forming": ["C–H 3.16 Å, order 0.00"], "charge_on_the_first_reactants_atoms_e": -0.01, "spin_on_them": 0.02}]}], "rates": {"°C": [100, 200, 300, 400], "log10_rate_constant_cm3_per_molecule_and_s": {"ωB97M-V": [-18.0, -17.2, -16.5, -16.1], "PW6B95-D3(BJ)": [-16.3, -15.8, -15.4, -15.1], "PBE0-D3(BJ)": [-16.2, -15.7, -15.3, -15.0], "r²SCAN-D4": [-16.2, -15.7, -15.3, -15.0], "range": [1.8, 1.5, 1.2, 1.1]}, "ωB97M-V_log10_chance_per_collision": [-8.8, -8.0, -7.4, -6.9], "ωB97M-V_limited_at_300_°C_by": "a saddle", "ωB97M-V_tunnelling_factor_at_the_highest_saddle": [5.4, 2.7, 2.0, 1.6]}, "run_times": ["search over shapes, conformers and spins, with the learned potential OrbMol-v2, 2 runs (32 to 33 atoms): 222 to 227 s each on 16 vCPUs (AMD EPYC).", "ωB97X-D3(BJ) relaxations and vibrations, and single points in four functionals, in PySCF, 2 runs (32 to 33 atoms): 4,570 to 13,880 s each on 16 vCPUs (AMD EPYC, Intel Xeon).", "search over shapes, conformers and spins, with the learned potential OrbMol-v2, 2 runs (4 to 5 atoms): 9 to 13 s each on 4 vCPUs (AMD EPYC, Intel Xeon).", "ωB97X-D3(BJ) relaxations and vibrations, and single points in four functionals, in PySCF, 2 runs (4 to 5 atoms): 15 to 17 s each on 4 vCPUs (AMD EPYC).", "search for a reaction's path, with the learned potential OrbMol-v2, 2 runs (37 atoms): 1,685 to 3,221 s each on 16 vCPUs (AMD EPYC).", "ωB97X-D3(BJ) saddle search and vibrations, and single points in four functionals, in PySCF (37 atoms): 10,128 s on 16 vCPUs (Intel Xeon).", "ωB97X-D3(BJ) relaxation of a complex, its vibrations, and single points in four functionals, in PySCF (37 atoms): 10,981 s on 16 vCPUs (AMD EPYC)."]}